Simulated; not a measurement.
{"formula": "SrCaZnAs2", "space_group": "Cmc2_1", "property": "surface energy and band edges", "of": {"face": "(0 0 1)", "terminations": ["half a plane of Ca, with Zn at 1.10 Å beneath it as cut", "half a plane of Ca, with Sr at 1.34 Å beneath it as cut"]}, "method": {"name": "r²SCAN+rVV10 on a slab", "program": "dft"}, "notes": ["The cut leaves half of one plane on each side, and a face that ends in a whole plane can have very different values.", "The slab's two sides differ, so its energy and stress are their means, and any pair of numbers is in the order of the terminations.", "The slab is bare and stoichiometric. A learned potential (PET-OMat) chose its cut."], "caution": "Some of these results are doubtful; see the notes after them.", "values": {"mean_surface_energy_J_per_m2": null, "ionisation_energy_eV": null, "electron_affinity_eV": null}, "structure": {"cell": {"a": 4.261, "b": 16.57, "c": 6.993}, "sites": [["Sr", "4a", 0, 0.2024, 0], ["Ca", "4a", 0, 0.025, 0.3083], ["Zn", "4a", 0, 0.408, 0.1511], ["As", "4a", 0, 0.1641, 0.5573], ["As", "4a", 0, 0.44, 0.5195]], "relaxed_in": "r²SCAN+rVV10", "starting_structure": "a guess, made by putting other elements into another crystal's structure, and relaxing or resizing it with learned potentials", "slab": {"atoms": 60, "thickness_A": 21.0, "surface_cell": {"a": 8.55, "b": 8.52, "gamma": 75.6}}}, "ground_state": {"method": "r²SCAN+rVV10", "program": "dft", "energy_above_hull_meV_per_atom": 0, "magnetic_order": "none"}, "notes_on_the_results": {"notes": ["As cut, the slab has an electric field inside, from a polar cut or from charge that passes between its sides, and it wasn't relaxed. Another termination of this face needn't have one. Such a field tilts a slab's levels, and makes its energy depend on its thickness. So its figures are unreliable, and none is given as a value.", "The cut breaks 7.1 Ca–As (2.89 to 2.99 Å), 2.8 Sr–As (3.16 Å) and 2.8 Zn–As (2.63 Å) bonds per nm², besides 2.8 Ca–Zn (3.08 Å) and 2.8 Sr–As (3.95 Å) contacts, for the two new faces together.", "The remaining notes are on the crystal's structure and ground state.", "At its size, the gap in r²SCAN+rVV10 is typically 20 to 40% too narrow, by our tests, and can be under half the real one."], "on_the_method": {"known_error": "None applies, since it gives no value."}}, "run_times": {"this_property": ["The learned potential PET-OMat, first guess at the structure, which DFT may not use (10 atoms): 10 s on 4 vCPUs (Intel Xeon).", "The learned potential PET-OMat, screening and relaxations of candidate slabs, 4 runs (at most 128 atoms): from 42 s (1 face) to 3.8 min (13 faces) on 16 vCPUs, summing to 6.6 min.", "r²SCAN+rVV10 single point, 16 runs: from 9 s (20 atoms, 36 k-points) to 6.5 min (60 atoms, 49 k-points, cell with vacuum) on 16 vCPUs, summing to 26 min.", "r²SCAN+rVV10 single point, 4 runs: from 10 s (10 atoms, 50 k-points) to 81 s (20 atoms, 12 k-points, cell with vacuum) on 4 vCPUs, summing to 2.9 min.", "r²SCAN+rVV10 relaxation in a fixed cell, 4 runs (cell with vacuum): from 19 s (20 atoms, 12 k-points, 4 steps) to 3.0 min (80 atoms, 8 k-points, 5 steps) on 16 vCPUs (Intel Xeon), summing to 5.1 min.", "r²SCAN+rVV10 single point with band energies, 2 runs (cell with vacuum): 66 s (30 atoms, 35 k-points, bands at 26 k-points) and 2.8 min (80 atoms, 10 k-points, bands at 14 k-points) on 16 vCPUs.", "r²SCAN+rVV10 single point with band energies, 2 runs (10 atoms, bands at 1 k-point): 17 s (36 k-points) and 26 s (80 k-points) on 4 vCPUs (Intel Xeon).", "HSE06 single point with band energies (10 atoms, 80 k-points, bands at 2 k-points): 47 s on 16 vCPUs (AMD EPYC).", "HSE06 single point, 2 runs (cell with vacuum): 30 s (20 atoms, 12 k-points) and 3.7 min (50 atoms, 3 k-points) on 16 vCPUs.", "Together these used 13 vCPU-hours.", "These runs were for 5 cuts of its faces together."]}}